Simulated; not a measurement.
{"formula": "RaCmF5", "space_group": "C2/c", "property": "magnetic ordering temperature, exchange couplings and magnons", "method": {"name": "r²SCAN fit to collinear orders' energies, with a classical Monte Carlo", "program": "The DFT code and UppASD 6.0.2", "known_error": "Our tests had too few crystals with such spins to give its error."}, "notes": ["The couplings are from the energies of collinear orders, with the relaxed crystal held. 15 runs were made, in cells of up to 28 atoms. The k-meshes have 20 to 40 points.", "The Curie–Weiss temperature is much rougher than an ordering temperature, and can have the wrong sign where couplings compete.", "With the same couplings, quantum spins S would have mean-field and Curie–Weiss temperatures (S + 1)/S times as large as these classical ones.", "The remaining notes are on the crystal's structure and ground state.", "Nearly all the compounds of Cm and Ra from which the hull is built are copies of like elements' compounds, so a missing competing phase is likelier than usual.", "The gap of a halide in r²SCAN is typically 25 to 35% too narrow, by our tests.", "With spin–orbit coupling a gap in r²SCAN is usually too narrow, so it needn't be nearer the real one than the gap without.", "r²SCAN can choose the wrong magnetic order, or give one to a crystal that really has none."], "caution": "Some of these results are doubtful; see the notes after them.", "structure": {"cell": {"a": 4.557, "b": 16.77, "c": 6.111, "beta": 92.47}, "sites": [["Ra", "4e", 0, 0.1734, 0.25], ["Cm", "4e", 0, 0.4257, 0.25], ["F", "4e", 0, 0.8802, 0.25], ["F", "8f", 0.0108, 0.315, 0.0098], ["F", "8f", 0.2276, 0.4644, 0.5932]], "relaxed_in": "r²SCAN", "starting_structure": "a guess, made by putting other elements into another crystal's structure, with its cell estimated from like compounds, by learned potentials and a fit to DFT's volumes"}, "values": {"neel_temperature_K": null}, "ground_state": {"method": "r²SCAN", "program": "dft", "energy_above_hull_meV_per_atom": 16, "magnetic_order": "antiferromagnetic"}, "notes_on_the_results": {"notes": ["Because of the f moments of Cm, none of the figures below is given as a value.", "They are fitted to E = −Σ J e·e over pairs of unit vectors, so a positive J favours parallel spins. There are 7 couplings, out to 7.5 Å, which take in those of longer bonds. Of the couplings, 2 are too small to tell from none, and taken as none. The fit has no separate term for one bond within that reach, at 6.12 Å, so its coupling is either missing or taken in by others. The fit misses the energies by 0.00 meV per spin, where those energies span 0.94 meV per spin. The spins are Cm 7.0 μB, by the orders' net moments. Spin–orbit coupling is left out, and the functional describes the f moments of Cm badly, so what follows may be far from the truth.", "The chief couplings in meV, each with the first atom's number of such neighbours and how their spins lie: Cm–Cm −0.34 (2 at 3.94 Å, opposed), −0.13 (2 at 4.56 Å, opposed), 0.00 (2 at 5.93 Å, parallel), 0.00 (2 at 6.98 Å, half opposed), 0.00 (2 at 7.06 Å, half opposed).", "All of one atom's couplings add up to: Cm +0.93 meV. In such a sum each counts as positive where it favours this order. In the model, parallel spins lie 0.94 meV per spin above this order, with the structure held.", "In the model this order is stable against every small turn, so no spiral, canting or other order lies lower.", "In a classical Monte Carlo (UppASD) it orders at 1.3 K, against 3.6 K in mean field. In one direction its order has next to no stiffness, since its layers or chains are hardly coupled or since couplings cancel, and a lone layer or chain of such spins never quite orders. So the Monte Carlo's figure is only an estimate: the temperature at which the order spreads across the finite sample that was simulated, or across one of its layers. Whether and where the real crystal orders would depend on its anisotropy and on quantum fluctuations, which are left out. The Curie–Weiss temperature is −3.6 K for these classical spins.", "Magnons, by UppASD's linear spin-wave theory without anisotropy: their band is 0.27 meV wide, and long waves travel at 0.11 km/s in the fastest direction. The long waves' speed in the slowest direction couldn't be settled.", "The remaining notes are on the crystal's structure and ground state.", "The ground state's band edges weren't searched for again with spin–orbit coupling, so its gap with that may be too wide."]}, "run_times": {"this_property": ["r²SCAN single point, 13 runs (28 atoms, spin-polarised): from 16 s (20 k-points) to 1.7 min (24 k-points) on 16 vCPUs, summing to 9.8 min.", "r²SCAN single point, 2 runs (14 atoms, 40 k-points, spin-polarised): 1.7 to 2.4 min each on 4 vCPUs (Intel Xeon).", "UppASD, classical Heisenberg Monte Carlo temperature scan with the model's ground state and spin waves (4 spins and 20 couplings per cell, supercells of some thousands of spins): 35 s on 16 vCPUs (AMD EPYC).", "Together these used 3.0 vCPU-hours."]}}